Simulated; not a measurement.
{"property": "wetting of a surface by a metal: the energies of its first pseudomorphic layers", "metal": "W", "substrate": "Pt(111)", "series": ["Whole layers on Pt(111), by the metal", "Whole layers of W, by the substrate"], "slab": "The slab was cut from the bulk crystal, and its lowest 2 atoms are held. Its cell has 8 atoms.", "method": "Plane-wave PAW DFT, with a dipole correction, a 17×17 k-mesh and 0.15 eV of Gaussian smearing, from which the energies are extrapolated to none. r²SCAN+rVV10 (cutoff 570 eV) chose the structures. PBEsol (420 eV), rev-vdW-DF2 (420 eV) and RPBE (420 eV) relaxed those again wherever they give a value, with no wider search. Each of these has its own lattice constant. In the DFT code each final energy had a search for lower electronic states with collinear spins, which doesn't try every magnetic order. There is no spin–orbit, zero-point or thermal term, and no vibrations were calculated. The free atom is in each method's lowest state, which needn't be the real atom's.", "search": "Each layer has one atom in the face's smallest cell. It was relaxed from each deep hollow of the best stack so far. Each method then relaxed the best again from a shifted start with no symmetry, while the other places may be saddles. The buried layer began as the first, with its atom and the substrate's top one swapped. The face's smallest cell allows nothing with a longer period, such as a slightly denser or looser layer, a dislocation, a ripple, or an alloy or antiferromagnetic order within a layer, any of which could lie lower. The clean face is unreconstructed too, which favours wetting where the real one reconstructs.", "definitions": "A layer's energy is the best stack's with it less the best without it, for each atom, over the unstrained bulk metal. If the first is negative, a whole layer is lower than large islands on this bare surface, so the metal wets it in equilibrium. If it's positive, this pseudomorphic layer alone doesn't wet.", "known_errors": "This method missed our own mark against measurements. In r²SCAN+rVV10 the first layer's sign gave the observed growth in 29 of 35 pairs, and wrongly said 'wets' in 1 and 'does not wet' in 5, while guessing that metals alone are wetted gets 29. Most of the latter misses are cobalt's. Real growth needn't be in equilibrium, and no nitride or carbide was among those pairs. On twelve of their own faces, metals' layers, which should be zero, were within 0.04 eV of it (about 1% of their cohesive energies). The smallest cell can hold a layer that isn't stable. Growing a stack layer by layer can miss a lower one. ", "doubts": ["Some of these results are doubtful; see the notes after them."], "layers'_energies_over_the_bulk_metal_eV": {"layer 1": {"r²SCAN+rVV10": 0.46, "PBEsol": 0.4, "rev-vdW-DF2": 0.41, "RPBE": 0.49}, "layer 2": {"r²SCAN+rVV10": 0.35, "PBEsol": 0.3, "rev-vdW-DF2": 0.27, "RPBE": 0.28}, "layer 3": {"r²SCAN+rVV10": 0.42, "PBEsol": 0.38, "rev-vdW-DF2": 0.36, "RPBE": 0.35}}, "agreement_on_the_sign": {"layer 1": "all 4 methods agree", "layer 2": "all 4 methods agree", "layer 3": "all 4 methods agree"}, "first_layer's_change_of_the_surface_energy_J_per_m2": {"r²SCAN+rVV10": 1.11, "PBEsol": 0.96, "rev-vdW-DF2": 0.97, "RPBE": 1.13}, "first_layer's_binding_against_free_atoms_eV": {"r²SCAN+rVV10": 7.89, "PBEsol": 8.74, "rev-vdW-DF2": 8.32, "RPBE": 7.17}, "first_layer_buried_under_the_substrate's_top_layer_over_lying_on_it_eV": {"r²SCAN+rVV10": -1.12, "PBEsol": -1.12, "rev-vdW-DF2": -1.12, "RPBE": -1.15}, "free_atom's_unpaired_electrons": {"r²SCAN+rVV10": 6.0, "PBEsol": 6.0, "rev-vdW-DF2": 6.0, "RPBE": 6.0}, "bulk_metal_cohesive_energy_eV": {"r²SCAN+rVV10": 8.35, "PBEsol": 9.14, "rev-vdW-DF2": 8.73, "RPBE": 7.65}, "in_r²SCAN+rVV10": {"surface_cell_ang": [[2.776, 0.0], [1.388, 2.404]], "bulk_metal": "bcc, with a = 3.162 Å", "principal_strains_of_the_layers_percent": {"against its own bcc (110)": [7.5, -12.2], "against fcc (111) at the same volume per atom": [-1.4, -1.4]}, "clean_slab": {"work_function_eV": 5.82}, "with 1 layer": {"neighbours_beneath_from_the_first_layer_up": ["3 Pt at 2.67 Å, and straight above Pt at a depth of 6.79 Å"], "top_layer's_other_places_over_this_one_eV": {"3 Pt at 2.67 Å, and straight above Pt at a depth of 4.49 Å": 0.05}, "bader_charges_from_the_first_layer_up_e": [0.41], "Hirshfeld_moments_from_the_first_layer_up_muB": [0.0], "top_layer's_d_band_centre_within_-10_to_8_eV_of_the_Fermi_level_eV": -0.05, "work_function_eV": 5.66, "atoms_ang": ["Pt 1.388 0.801 2.000", "Pt 2.776 1.603 4.266", "Pt 0.001 0.001 6.520", "Pt 1.390 0.802 8.776", "Pt 2.778 1.604 11.040", "Pt 0.002 0.001 13.314", "Pt 1.389 0.802 15.611", "Pt 2.775 1.602 17.968", "W 4.162 2.403 20.100"]}, "with 2 layers": {"neighbours_beneath_from_the_first_layer_up": ["1 Pt at 2.70 Å and 2 Pt at 2.72 Å, and straight above Pt at a depth of 6.83 Å", "1 W at 2.62 Å and 1 W at 2.88 Å"], "bader_charges_from_the_first_layer_up_e": [0.45, -0.04], "Hirshfeld_moments_from_the_first_layer_up_muB": [0.0, 0.0], "top_layer's_d_band_centre_within_-10_to_8_eV_of_the_Fermi_level_eV": 0.22, "work_function_eV": 5.34, "atoms_ang": ["Pt 1.388 0.801 2.000", "Pt 2.776 1.603 4.266", "Pt -0.002 -0.004 6.521", "Pt 1.384 0.792 8.778", "Pt 2.769 1.588 11.043", "Pt -0.012 -0.024 13.317", "Pt 1.368 0.770 15.607", "Pt 2.744 1.571 17.951", "W 4.139 2.390 20.142", "W 4.442 3.523 22.482"]}, "with 3 layers": {"neighbours_beneath_from_the_first_layer_up": ["1 Pt at 2.69 Å, 1 Pt at 2.70 Å and 1 Pt at 2.71 Å, and straight above Pt at a depth of 6.82 Å", "1 W at 2.77 Å, 1 W at 2.87 Å and 1 W at 3.13 Å", "1 W at 2.58 Å and 1 W at 2.82 Å"], "bader_charges_from_the_first_layer_up_e": [0.41, 0.07, -0.06], "Hirshfeld_moments_from_the_first_layer_up_muB": [0.0, 0.0, 0.0], "top_layer's_d_band_centre_within_-10_to_8_eV_of_the_Fermi_level_eV": 0.2, "work_function_eV": 5.36, "atoms_ang": ["Pt 1.388 0.801 2.000", "Pt 2.776 1.603 4.266", "Pt 0.001 -0.001 6.521", "Pt 1.389 0.798 8.779", "Pt 2.778 1.597 11.044", "Pt 0.006 -0.011 13.319", "Pt 1.394 0.788 15.612", "Pt 2.787 1.587 17.965", "W 4.167 2.404 20.140", "W 4.458 3.728 22.557", "W 6.074 3.802 24.865"]}, "with the buried layer": {"top_atoms_ang": ["Pt -0.005 0.000 13.347", "Pt 1.381 0.801 15.698", "W 2.769 1.602 17.860", "Pt 5.545 3.205 20.027"]}}, "notes_on_the_results": {"doubts": ["The clean slab is magnetic in r²SCAN+rVV10, which may be an artefact, and the energies there include whatever of that magnetism the metal quenches."]}, "run_times": ["r²SCAN+rVV10 relaxation of a bulk metal in the DFT code, 2 runs (1 atoms): 10 to 11 s each on 8 vCPUs (AMD EPYC).", "r²SCAN+rVV10 relaxation of a clean slab (8 atoms): 158 s on 16 vCPUs (AMD EPYC).", "r²SCAN+rVV10 relaxation of whole layers, with the search for lower states, in the DFT code, 9 runs (9 to 11 atoms): 316 to 696 s each on 8 vCPUs (AMD EPYC).", "r²SCAN+rVV10 relaxation of whole layers from a shifted start, with no symmetry, in the DFT code, 4 runs (9 to 11 atoms): 106 to 180 s each on 8 vCPUs (AMD EPYC).", "PBEsol relaxation of a bulk metal in the DFT code, 2 runs (1 atoms): 7 to 8 s each on 8 vCPUs (AMD EPYC).", "PBEsol relaxation of a clean slab (8 atoms): 5 s on 16 vCPUs (AMD EPYC).", "PBEsol relaxation of whole layers, with the search for lower states, in the DFT code, 4 runs (9 to 11 atoms): 88 to 140 s each on 8 vCPUs (AMD EPYC).", "PBEsol relaxation of whole layers from a shifted start, with no symmetry, in the DFT code, 4 runs (9 to 11 atoms): 39 to 116 s each on 8 vCPUs (AMD EPYC).", "rev-vdW-DF2 relaxation of a bulk metal in the DFT code, 2 runs (1 atoms): 9 to 12 s each on 8 vCPUs (AMD EPYC).", "rev-vdW-DF2 relaxation of a clean slab (8 atoms): 6 s on 16 vCPUs (AMD EPYC).", "rev-vdW-DF2 relaxation of whole layers, with the search for lower states, in the DFT code, 4 runs (9 to 11 atoms): 91 to 181 s each on 8 vCPUs (AMD EPYC).", "rev-vdW-DF2 relaxation of whole layers from a shifted start, with no symmetry, in the DFT code, 4 runs (9 to 11 atoms): 36 to 168 s each on 8 vCPUs (AMD EPYC).", "RPBE relaxation of a bulk metal in the DFT code, 2 runs (1 atoms): 7 to 8 s each on 8 vCPUs (AMD EPYC).", "RPBE relaxation of a clean slab (8 atoms): 6 s on 16 vCPUs (AMD EPYC).", "RPBE relaxation of whole layers, with the search for lower states, in the DFT code, 4 runs (9 to 11 atoms): 84 to 196 s each on 8 vCPUs (AMD EPYC).", "RPBE relaxation of whole layers from a shifted start, with no symmetry, in the DFT code, 4 runs (9 to 11 atoms): 32 to 172 s each on 8 vCPUs (AMD EPYC, Intel Xeon).", "r²SCAN+rVV10 single point of a clean slab, with the search for lower states, in the DFT code (8 atoms): 169 s on 16 vCPUs (AMD EPYC).", "r²SCAN+rVV10 states of a free atom in the DFT code (1 atoms): 43 s on 8 vCPUs (AMD EPYC).", "PBEsol single point of a clean slab, with the search for lower states, in the DFT code (8 atoms): 36 s on 16 vCPUs (AMD EPYC).", "PBEsol states of a free atom in the DFT code (1 atoms): 13 s on 8 vCPUs (AMD EPYC).", "rev-vdW-DF2 single point of a clean slab, with the search for lower states, in the DFT code (8 atoms): 40 s on 16 vCPUs (AMD EPYC).", "rev-vdW-DF2 states of a free atom in the DFT code (1 atoms): 30 s on 8 vCPUs (AMD EPYC).", "RPBE single point of a clean slab, with the search for lower states, in the DFT code (8 atoms): 42 s on 16 vCPUs (AMD EPYC).", "RPBE states of a free atom in the DFT code (1 atoms): 13 s on 8 vCPUs (AMD EPYC)."]}